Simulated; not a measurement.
{"formula": "Ba2Ni4Ga3Si", "space_group": "P-4m2", "property": "orbital make-up of the electronic states", "method": {"name": "r²SCAN, with Löwdin's projections of the states", "program": "our DFT code", "known_error": "In our tests on 61 crystals, our DFT code and VASP agreed within 0.05 eV on a centre and 1 point on a share nine times in ten, but another choice of orbitals often changes a share by 10 to 60% of itself, and typically moves a centre by 0.1 eV, or by 0.3 for an early metal's d and 0.7 for a metal's p."}, "notes": ["Our DFT code projects the states on free atoms' orbitals, made orthogonal by Löwdin's method, and our own script averages over energy, so counts and shares are approximate.", "A shell's centre is the mean energy of the middle 80% of its filled states, over all its element's atoms, and its marks are the means around their 10% and 90% points. Its count includes its share of the bonds, so a formally empty shell has one too.", "Energies are from the Fermi level, and states are counted down to −12 eV, or −17 for Ba 5p, Ga 4s, Ga 4p and Si 3p. A shell may have gaps between its marks, so its centre is a mean and needn't be a level. Weight in a distant band can pull a mark far out, and the centre too.", "Densities of states are of both spins, and are converged to about 5%, except beside narrow peaks and in dips. Those at the Fermi level are averaged over about 0.1 eV, so beside a steep edge they take in its tail.", "The rest of the states lies in shells that aren't named, such as most elements' outer s, or in no orbital, as between the atoms. Most metals' empty p shells aren't projected on, so their neighbours' counts and shares take in part of that weight.", "The empty d shell of Ba is projected on for the shares, and not for the counts.", "The d shell of Ba is wide enough to take in part of the neighbours' states, so its weight at the Fermi level can be too high.", "These states are calculated without spin–orbit coupling, which would split Ba 5p."], "caution": "The crystal's structure or ground state is in some doubt; see the notes after the results.", "structure": {"cell": {"a": 4.186, "c": 11.366}, "sites": [["Ba", "2g", 0, 0.5, 0.2525], ["Ni", "1a", 0, 0, 0], ["Ni", "1b", 0.5, 0.5, 0], ["Ni", "2g", 0, 0.5, 0.5925], ["Ga", "1c", 0.5, 0.5, 0.5], ["Ga", "2g", 0, 0.5, 0.905], ["Si", "1d", 0, 0, 0.5]], "relaxed_in": "r²SCAN", "starting_structure": "a guess, made by putting other elements into a known structure and scaling its cell"}, "values": {"filled_shells": {"Ba 5p": {"electrons_per_atom": 5.9, "centre_eV": -13.32, "lower_mark_eV": -13.6, "upper_mark_eV": -12.5}, "Ni 3d": {"electrons_per_atom": 8.9, "centre_eV": -1.76, "lower_mark_eV": -2.9, "upper_mark_eV": -0.9}, "Ga 4s": {"electrons_per_atom": 1.5, "centre_eV": -6.33, "lower_mark_eV": -8.4, "upper_mark_eV": -2.2}, "Ga 4p": {"electrons_per_atom": 2.5, "centre_eV": -2.52, "lower_mark_eV": -7.2, "upper_mark_eV": -0.4}, "Si 3p": {"electrons_per_atom": 3.1, "centre_eV": -3.15, "lower_mark_eV": -6.7, "upper_mark_eV": -0.5}}, "states_at_the_fermi_level_per_eV_per_atom": 0.62, "mean_states_per_eV_per_atom_in_ranges_from_the_fermi_level": {"−1.5 to 0 eV": 1.17, "−0.3 to 0 eV": 0.7, "0 to 0.3 eV": 0.54, "0 to 1.5 eV": 0.5}, "shares_at_the_fermi_level_percent": {"Ni 3d": 45, "Ga 4p": 23, "Ba 5d": 13, "Si 3p": 8, "Ga 4s": 3, "the rest": 8}, "states_at_the_fermi_level_per_eV_per_atom_of_its_element": {"Ba 5d": 0.41, "Ni 3d": 0.69, "Ga 4s": 0.06, "Ga 4p": 0.47, "Si 3p": 0.5}}, "ground_state": {"method": "r²SCAN", "program": "our DFT code", "energy_above_hull_meV_per_atom": 156, "magnetic_order": "none"}, "notes_on_the_results": {"notes": ["Within 1.5 eV of the Fermi level the density of states, per eV and atom and averaged over about 0.1 eV, is highest (4.81) at the lower end of that range. Within 1.5 eV of the Fermi level it is lowest (0.41) at the upper end of that range.", "The remaining notes are on the crystal's structure and ground state.", "The crystal's relaxation moved far from the starting structure."]}, "run_times": {"this_property": ["Our DFT code, r²SCAN single point with density of states, 2 runs (10 atoms, 243 k-points, 1,536-point k-mesh for the density of states): 34 to 41 s each on 16 vCPUs (AMD EPYC).", "Of these, the runs added for the analysis of the shells (methods run: r²SCAN) used 9.1 vCPU-minutes.", "Of these, the runs added for the analysis of the Fermi level (methods run: r²SCAN) used 11 vCPU-minutes.", "A calculation may also rest on runs that weren't added for it."]}}